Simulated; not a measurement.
{"formula": "Sc3TaO7", "space_group": "Cmcm", "property": "infrared spectrum", "method": {"name": "r²SCAN, from the harmonic vibrations at Γ and the Born charges", "program": "dft", "known_error": "In our tests of r²SCAN on 200 measured infrared and Raman lines of 41 crystals, half of the frequencies were within 1.6% and nine in ten within 7%, soft ones worst, but no intensity was compared with a measurement."}, "notes": ["By symmetry, the optical modes are 8Ag + 8B1g + 4B2g + 7B3g, seen in Raman spectra alone; 10B1u + 11B2u + 9B3u, seen in infrared spectra alone; and 6Au, seen in neither.", "Only a few kinds of bond are examined in naming a mode's motion, so it may also stretch others.", "The lines are at their harmonic, transverse frequencies, and a negative one is imaginary. Stability away from Γ wasn't calculated. Intensities are areas, averaged over directions and for a mole of the formula as it's written. A relative one has the largest as 100, and is null where symmetry forbids the line. Brackets give the direction of the field that is absorbed. Only the main shares of the kinetic energy are given.", "The values leave out spin–orbit coupling.", "The remaining notes are on the crystal's structure and ground state.", "In a wide-gap oxide of Ti, V, Nb, Ta, Mo or W, the gap in r²SCAN is typically 0 to 15% below the measured edge of absorption, by our tests."], "caution": "Some of these results are doubtful; see the notes after them.", "structure": {"cell": {"a": 7.063, "b": 9.992, "c": 7.141}, "sites": [["Sc", "4a", 0, 0, 0], ["Sc", "8g", 0.2309, 0.2644, 0.25], ["Ta", "4b", 0, 0.5, 0], ["O", "4c", 0, 0.1425, 0.25], ["O", "4c", 0, 0.4186, 0.25], ["O", "4c", 0, 0.8724, 0.25], ["O", "16h", 0.2055, 0.3725, 0.5392]], "relaxed_in": "r²SCAN", "starting_structure": "a guess, made by putting other elements into another crystal's structure, and relaxing or resizing it with learned potentials"}, "values": {"infrared_active_lines": 30, "strongest_line_cm-1": null, "as_calculated_for_the_unstable_structure": {"strongest_line_cm-1": 229, "its_intensity_km_per_mol": 1931, "total_intensity_km_per_mol": 14575, "highest_polar_longitudinal_frequency_cm-1": 802, "lines": [{"frequency_cm-1": -155, "symmetry": "Au", "relative_intensity": null, "raman_active": false, "kinetic_energy": "Sc 72%, O 26%"}, {"frequency_cm-1": -141, "symmetry": "B3u (∥ a)", "relative_intensity": 73, "raman_active": false, "kinetic_energy": "Sc 65%, O 34%"}, {"frequency_cm-1": -122, "symmetry": "B1u (∥ c)", "relative_intensity": 17, "raman_active": false, "kinetic_energy": "Sc 85%", "motion": "stretches Sc–O"}, {"frequency_cm-1": 25, "symmetry": "B1u (∥ c)", "relative_intensity": 0, "raman_active": false, "kinetic_energy": "O 82%"}, {"frequency_cm-1": 64, "symmetry": "B2u (∥ b)", "relative_intensity": 10, "raman_active": false, "kinetic_energy": "Sc 67%, Ta 18%"}, {"frequency_cm-1": 97, "symmetry": "B1u (∥ c)", "relative_intensity": 16, "raman_active": false, "kinetic_energy": "Ta 50%, O 31%, Sc 20%"}, {"frequency_cm-1": 112, "symmetry": "Au", "relative_intensity": null, "raman_active": false, "kinetic_energy": "Ta 63%, O 30%"}, {"frequency_cm-1": 124, "symmetry": "B3u (∥ a)", "relative_intensity": 6, "raman_active": false, "kinetic_energy": "Sc 57%, Ta 23%, O 20%"}, {"frequency_cm-1": 133, "symmetry": "B2g", "relative_intensity": null, "raman_active": true, "kinetic_energy": "O 84%, Sc 16%"}, {"frequency_cm-1": 149, "symmetry": "B1u (∥ c)", "relative_intensity": 6, "raman_active": false, "kinetic_energy": "Ta 58%, O 24%, Sc 17%"}, {"frequency_cm-1": 155, "symmetry": "B1g", "relative_intensity": null, "raman_active": true, "kinetic_energy": "O 81%, Sc 19%"}, {"frequency_cm-1": 163, "symmetry": "B1u (∥ c)", "relative_intensity": 12, "raman_active": false, "kinetic_energy": "Sc 80%", "motion": "stretches Sc–O"}, {"frequency_cm-1": 171, "symmetry": "Au", "relative_intensity": null, "raman_active": false, "kinetic_energy": "Sc 91%"}, {"frequency_cm-1": 174, "symmetry": "B2u (∥ b)", "relative_intensity": 13, "raman_active": false, "kinetic_energy": "O 67%, Sc 17%, Ta 16%"}, {"frequency_cm-1": 186, "symmetry": "B2u (∥ b)", "relative_intensity": 62, "raman_active": false, "kinetic_energy": "Ta 44%, O 38%, Sc 18%"}, {"frequency_cm-1": 198, "symmetry": "B1g", "relative_intensity": null, "raman_active": true, "kinetic_energy": "Sc 90%"}, {"frequency_cm-1": 208, "symmetry": "B3u (∥ a)", "relative_intensity": 14, "raman_active": false, "kinetic_energy": "O 64%, Sc 28%"}, {"frequency_cm-1": 217, "symmetry": "B3g", "relative_intensity": null, "raman_active": true, "kinetic_energy": "O 60%, Sc 40%", "motion": "stretches Sc–O"}, {"frequency_cm-1": 219, "symmetry": "Ag", "relative_intensity": null, "raman_active": true, "kinetic_energy": "Sc 53%, O 47%"}, {"frequency_cm-1": 223, "symmetry": "B2u (∥ b)", "relative_intensity": 4, "raman_active": false, "kinetic_energy": "O 56%, Ta 30%"}, {"frequency_cm-1": 229, "symmetry": "B1g", "relative_intensity": null, "raman_active": true, "kinetic_energy": "O 79%, Sc 21%", "motion": "stretches Sc–O"}, {"frequency_cm-1": 229, "symmetry": "B1u (∥ c)", "relative_intensity": 100, "raman_active": false, "kinetic_energy": "O 44%, Sc 41%, Ta 16%", "motion": "stretches Sc–O"}, {"frequency_cm-1": 246, "symmetry": "B2u (∥ b)", "relative_intensity": 0, "raman_active": false, "kinetic_energy": "Sc 54%, O 34%", "motion": "stretches Sc–O"}, {"frequency_cm-1": 246, "symmetry": "Au", "relative_intensity": null, "raman_active": false, "kinetic_energy": "O 78%, Ta 15%", "motion": "stretches Sc–O"}, {"frequency_cm-1": 255, "symmetry": "B1g", "relative_intensity": null, "raman_active": true, "kinetic_energy": "Sc 64%, O 36%"}, {"frequency_cm-1": 261, "symmetry": "B2g", "relative_intensity": null, "raman_active": true, "kinetic_energy": "Sc 64%, O 36%", "motion": "stretches Sc–O"}, {"frequency_cm-1": 270, "symmetry": "B3u (∥ a)", "relative_intensity": 26, "raman_active": false, "kinetic_energy": "Sc 50%, O 48%"}, {"frequency_cm-1": 301, "symmetry": "B1u (∥ c)", "relative_intensity": 10, "raman_active": false, "kinetic_energy": "O 83%"}, {"frequency_cm-1": 306, "symmetry": "Ag", "relative_intensity": null, "raman_active": true, "kinetic_energy": "Sc 58%, O 42%", "motion": "stretches Sc–O"}, {"frequency_cm-1": 312, "symmetry": "B3g", "relative_intensity": null, "raman_active": true, "kinetic_energy": "O 96%"}, {"frequency_cm-1": 323, "symmetry": "B3u (∥ a)", "relative_intensity": 4, "raman_active": false, "kinetic_energy": "O 60%, Sc 34%", "motion": "stretches Sc–O"}, {"frequency_cm-1": 326, "symmetry": "B2u (∥ b)", "relative_intensity": 96, "raman_active": false, "kinetic_energy": "Sc 55%, O 42%", "motion": "stretches Sc–O"}, {"frequency_cm-1": 326, "symmetry": "Ag", "relative_intensity": null, "raman_active": true, "kinetic_energy": "O 77%, Sc 23%", "motion": "stretches Sc–O"}, {"frequency_cm-1": 327, "symmetry": "B3g", "relative_intensity": null, "raman_active": true, "kinetic_energy": "O 68%, Sc 32%", "motion": "stretches Sc–O"}, {"frequency_cm-1": 343, "symmetry": "B3u (∥ a)", "relative_intensity": 76, "raman_active": false, "kinetic_energy": "O 81%", "motion": "stretches Sc–O"}, {"frequency_cm-1": 344, "symmetry": "B2u (∥ b)", "relative_intensity": 9, "raman_active": false, "kinetic_energy": "Sc 58%, O 36%", "motion": "stretches Sc–O"}, {"frequency_cm-1": 352, "symmetry": "Au", "relative_intensity": null, "raman_active": false, "kinetic_energy": "O 66%, Sc 22%"}, {"frequency_cm-1": 363, "symmetry": "B1u (∥ c)", "relative_intensity": 14, "raman_active": false, "kinetic_energy": "O 93%", "motion": "stretches Sc–O"}, {"frequency_cm-1": 365, "symmetry": "Ag", "relative_intensity": null, "raman_active": true, "kinetic_energy": "Sc 56%, O 44%", "motion": "stretches Sc–O"}, {"frequency_cm-1": 385, "symmetry": "B1g", "relative_intensity": null, "raman_active": true, "kinetic_energy": "O 97%", "motion": "stretches Sc–O"}, {"frequency_cm-1": 397, "symmetry": "Ag", "relative_intensity": null, "raman_active": true, "kinetic_energy": "O 95%"}, {"frequency_cm-1": 407, "symmetry": "B2g", "relative_intensity": null, "raman_active": true, "kinetic_energy": "O 80%, Sc 20%"}, {"frequency_cm-1": 415, "symmetry": "B3g", "relative_intensity": null, "raman_active": true, "kinetic_energy": "O 91%"}, {"frequency_cm-1": 425, "symmetry": "B2u (∥ b)", "relative_intensity": 20, "raman_active": false, "kinetic_energy": "O 58%, Sc 21%, Ta 21%"}, {"frequency_cm-1": 455, "symmetry": "B2u (∥ b)", "relative_intensity": 2, "raman_active": false, "kinetic_energy": "O 63%, Sc 35%"}, {"frequency_cm-1": 475, "symmetry": "B3u (∥ a)", "relative_intensity": 12, "raman_active": false, "kinetic_energy": "O 77%, Sc 16%"}, {"frequency_cm-1": 477, "symmetry": "Ag", "relative_intensity": null, "raman_active": true, "kinetic_energy": "O 97%", "motion": "stretches Sc–O"}, {"frequency_cm-1": 495, "symmetry": "B1g", "relative_intensity": null, "raman_active": true, "kinetic_energy": "O 99%", "motion": "stretches Sc–O"}, {"frequency_cm-1": 503, "symmetry": "B3g", "relative_intensity": null, "raman_active": true, "kinetic_energy": "O 86%", "motion": "stretches Sc–O"}, {"frequency_cm-1": 520, "symmetry": "B2u (∥ b)", "relative_intensity": 0, "raman_active": false, "kinetic_energy": "O 72%, Sc 24%"}, {"frequency_cm-1": 526, "symmetry": "B3u (∥ a)", "relative_intensity": 40, "raman_active": false, "kinetic_energy": "O 93%", "motion": "stretches Sc–O"}, {"frequency_cm-1": 539, "symmetry": "B1g", "relative_intensity": null, "raman_active": true, "kinetic_energy": "O 98%", "motion": "stretches Sc–O"}, {"frequency_cm-1": 549, "symmetry": "B1u (∥ c)", "relative_intensity": 41, "raman_active": false, "kinetic_energy": "O 94%", "motion": "stretches Ta–O"}, {"frequency_cm-1": 556, "symmetry": "Ag", "relative_intensity": null, "raman_active": true, "kinetic_energy": "O 98%", "motion": "stretches Sc–O"}, {"frequency_cm-1": 606, "symmetry": "Au", "relative_intensity": null, "raman_active": false, "kinetic_energy": "O 97%", "motion": "stretches Ta–O and Sc–O"}, {"frequency_cm-1": 648, "symmetry": "B2u (∥ b)", "relative_intensity": 39, "raman_active": false, "kinetic_energy": "O 93%", "motion": "stretches Sc–O and Ta–O"}, {"frequency_cm-1": 693, "symmetry": "B2g", "relative_intensity": null, "raman_active": true, "kinetic_energy": "O 100%", "motion": "stretches Ta–O"}, {"frequency_cm-1": 694, "symmetry": "B3u (∥ a)", "relative_intensity": 12, "raman_active": false, "kinetic_energy": "O 98%", "motion": "stretches Sc–O"}, {"frequency_cm-1": 735, "symmetry": "B1u (∥ c)", "relative_intensity": 19, "raman_active": false, "kinetic_energy": "O 98%", "motion": "stretches Ta–O"}, {"frequency_cm-1": 736, "symmetry": "B3g", "relative_intensity": null, "raman_active": true, "kinetic_energy": "O 100%", "motion": "stretches Ta–O"}, {"frequency_cm-1": 763, "symmetry": "B1g", "relative_intensity": null, "raman_active": true, "kinetic_energy": "O 99%", "motion": "stretches Ta–O and Sc–O"}, {"frequency_cm-1": 837, "symmetry": "Ag", "relative_intensity": null, "raman_active": true, "kinetic_energy": "O 100%", "motion": "stretches Ta–O"}, {"frequency_cm-1": 937, "symmetry": "B3g", "relative_intensity": null, "raman_active": true, "kinetic_energy": "O 99%", "motion": "stretches Ta–O"}]}}, "ground_state": {"method": "r²SCAN", "program": "dft", "energy_above_hull_meV_per_atom": 108, "magnetic_order": "none"}, "notes_on_the_results": {"notes": ["The second strongest line, at 326 cm⁻¹, is 96% as strong as the strongest, so a small error could make them change places. No line or strength counts as a value, since the structure is unstable.", "The Born charges, as means over directions and each element's atoms, are 4.06 for Sc, 7.00 for Ta and −2.74 for O. A line's dipole needn't follow from the mean Born charges, since their principal values run from −4.28 to −1.78 for O.", "An imaginary frequency means that in r²SCAN the crystal would distort along that vibration. Moving the atoms along the vibration at 155i cm⁻¹ would lower the space group to C222_1.", "The remaining notes are on the crystal's structure and ground state.", "Another structure of this formula, one built by analogy with a form of Y₃TaO₇, in space group C222_1, lies 13 meV per atom below the crystal."]}, "run_times": {"this_property": ["r²SCAN DFPT Γ-point phonons, permittivity and Born charges with their ground state (22 atoms, 48 k-points, further k-points of its own for the field's response): 36 s on 16 vCPUs (AMD EPYC)."]}}